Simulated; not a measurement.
{"property": "ideal shear strength", "host": "LiNbO3", "host_structure": "LiNbO3-type", "load": "shear on (0 1 -1 2) along [0 1 -1 -1]", "series": ["Ideal strengths of LiNbO3-type LiNbO3", "The ideal strength of LiNbO3-type crystals in shear on (0 1 -1 2) along [0 1 -1 -1]"], "definition": "The crystal's (0 1 -1 2) planes, whose normal is z, are sheared evenly towards [0 1 -1 -1], which is x, with its atoms and the other five stresses relaxed. The ideal strength is the first peak of the true stress against the engineering strain, along a path that keeps the cell's periodicity and the symmetry that the load leaves. It is an upper bound for a crystal with no defects, and real ones usually fail far below it.", "method": "r²SCAN, PBEsol and RPBE each relaxed the crystal and followed its own path, in VASP 6.6.1 (a patched build), in a cell of 10 atoms with 200 k-points and Gaussian smearing of 0.07 eV. All values are from plane waves to 600 eV and the PAW datasets Li_sv_GW, Nb_sv_GW and O_GW_new. Stresses were corrected for the basis's Pulay stress. An optimiser of ours relaxed whatever the load's symmetry leaves free, until what was left should change the stress by about 1% or 0.02 GPa, though a point, even the peak, can be some 6% high where the crystal is about to give way. The highest point was then nudged, within that symmetry, and relaxed again more tightly. A fall of under 2% or 0.03 GPa isn't counted as a peak. The peak is the highest calculated point, so its strain can be off by half a step, and its stress can be about 2% low. HSE06 is a single point at r²SCAN's peak, on 27 k-points. Its stress is the slope of its energy along that path, with r²SCAN's change to the finer mesh added, so it only estimates its own peak. The runs had no spin. r²SCAN's path was tested near its highest stress, and further back if it was unstable there. The test took the phonons by finite displacements (Phonopy), at the 2 wavevectors of a supercell of 20 atoms with 32 k-points, and long waves in every direction from the elastic constants under that stress. It misses instabilities at other wavevectors, and any that has healed by that strain. Wavevectors are in the conventional cell's reciprocal vectors. Gaps are those on the k-mesh. There is no spin–orbit coupling, zero-point motion or temperature.", "known_errors": "On the cases calculated so far, the main method missed its check against published measurements, most of them taken from abstracts or at second hand: a crystal's lowest limit in shear differed from the stress at an indenter's first pop-in by 38% (1.9 GPa) at the median of 22 crystals, and was the higher in 12, and the order was right in 83% of the pairs whose measurements differ by over 30%. In a sample of cases, a finer k-mesh with less smearing moved most peaks by under 1%, but several metals' by up to 7%. Where a curve pauses, the mesh can also decide whether that pause counts as the first peak, and so change the value severalfold. Single points in a second code, our DFT code, on the same structures gave most peak stresses within 2%, and all over 1 GPa within 6%. Where PBEsol's peak was estimated in the same way as HSE06's, as a test, it missed that functional's own by 1% at the median, but by over 10% in a few cases.", "doubts": ["Some of these results are doubtful; see the notes after them."], "peak_stress_GPa": {"r2SCAN": 10.1, "PBEsol": 9.41, "RPBE": 4.64, "HSE06": 9.49}, "agreement": "The methods span 5.46 GPa, or 65% of their mean size.", "strain_at_the_peak_percent": {"r2SCAN": 15.8, "PBEsol": 15.8, "RPBE": 8.4}, "how_the_path_ends": {"r2SCAN, PBEsol and RPBE": "The stress passes through a smooth peak."}, "earlier_instability": "In r²SCAN no tested phonon or long wave is clearly unstable at a strain of 15.8%, where the stress is 100% of its highest.", "peak_stress_over_modulus_under_this_load_r2SCAN": 0.129, "unstrained_crystal": {"space_group": "R3c (161)", "conventional_cell_to_which_the_indices_refer": {"r2SCAN": {"a_ang": 5.136, "c_ang": 13.883, "gamma": 120.0}, "PBEsol": {"a_ang": 5.135, "c_ang": 13.827, "gamma": 120.0}, "RPBE": {"a_ang": 5.25, "c_ang": 14.182, "gamma": 120.0}}, "modulus_under_this_load_from_the_elastic_constants_r2SCAN_GPa": 78, "the_same_from_a_parabola_through_the_path's_first_three_points_r2SCAN_GPa": 79, "structure_r2SCAN": {"cell_ang": [[-3.096, -2.568, 3.745], [-3.096, 2.568, 3.745], [-5.496, 0.0, 0.0]], "atoms_ang": ["Li -3.297 0.000 2.113", "Li -9.142 0.000 5.858", "Nb 0.001 0.000 -0.001", "Nb -5.843 0.000 3.744", "O -5.408 0.653 1.759", "O -4.551 -1.571 3.097", "O -3.940 0.918 4.050", "O -6.688 1.651 4.050", "O -5.756 -0.653 5.504", "O -7.299 -0.997 3.097"]}}, "path_r2SCAN": {"columns": ["strain_percent", "stress_GPa", "energy_meV_per_atom", "volume_change_percent", "strain_along_z_percent", "the_Li–O_bond_that_stretches_most_ang", "gap_eV"], "rows": ["0.0 | 0.01 | 0.0 | 0.0 | 0.0 | 2.238 | 4.0", "1.4 | 1.1 | 0.5 | 0.1 | 0.0 | 2.248 | 4.0", "3.5 | 2.72 | 3.0 | 0.2 | 0.0 | 2.261 | 3.99", "7.0 | 5.27 | 12.2 | 0.5 | 0.1 | 2.281 | 3.97", "10.5 | 7.61 | 27.1 | 0.9 | 0.6 | 2.329 | 3.9", "12.2 | 8.73 | 36.7 | 1.1 | 1.0 | 2.37 | 3.85", "14.0 | 9.62 | 47.5 | 1.4 | 1.4 | 2.419 | 3.77", "15.8 | 10.1 | 59.2 | 1.8 | 2.3 | 2.553 | 3.55", "16.6 | 9.96 | 65.0 | 2.1 | 2.8 | 2.627 | 3.43"]}, "tests_of_stability_r2SCAN": {"columns": ["strain_percent", "lowest_phonon", "stiffness_of_the_softest_long_wave_GPa"], "rows": ["15.8 | 2.94 THz at Γ | 2.8"]}, "path_PBEsol_strain_percent_and_stress_GPa": "0.0 0.0; 1.4 1.03; 3.5 2.55; 7.0 4.97; 10.5 7.25; 12.2 8.23; 14.0 9.08; 14.9 9.36; 15.4 9.41; 15.8 9.41; 16.2 9.19", "path_RPBE_strain_percent_and_stress_GPa": "0.0 0.0; 1.4 0.89; 3.5 2.22; 5.2 3.27; 6.1 3.75; 7.0 4.2; 7.9 4.56; 8.4 4.64; 8.8 4.57; 9.2 4.26; 9.6 3.5; 10.5 -4.76", "at_the_highest_stress_r2SCAN": {"space_group": "Cc (9)", "stresses_xx_yy_zz_yz_xz_xy_GPa_tension_positive": [0.01, 0.0, 0.0, 0.0, 10.1, 0.0], "bonds_in_the_cell_with_their_lengths_unstrained_and_here_ang": ["2 Li–O: 2.24 to 2.55", "2 Li–O: 2.05 to 2.22", "2 Li–O: 2.05 to 2.17", "2 Li–O: 2.24 to 2.36", "2 Nb–O: 2.13 to 2.24", "2 Nb–O: 1.88 to 1.94", "2 Nb–O: 1.88 to 1.90", "2 more sets", "2 Nb–O: 2.13 to 2.07", "2 Nb–O: 2.13 to 2.04", "2 Li–O: 2.24 to 2.09"], "structure": {"cell_ang": [[-2.488, -2.57, 3.832], [-2.488, 2.57, 3.832], [-5.463, 0.0, 0.0]], "atoms_ang": ["Li -2.805 -0.070 2.126", "Li -8.024 0.070 5.958", "Nb 0.024 0.047 0.060", "Nb -5.195 -0.047 3.892", "O -5.221 0.679 1.778", "O -3.934 -1.478 3.172", "O -3.421 0.995 4.137", "O -6.153 1.576 4.137", "O -4.977 -0.679 5.610", "O -6.665 -1.092 3.172"]}}, "gaps_there_on_HSE06's_mesh_eV": {"HSE06": 4.55, "r2SCAN": 3.55}, "notes_on_the_results": {"doubts": ["The functionals peak at very different strains, so they may not fail in the same way."]}, "run_times": ["r²SCAN relaxation of the crystal, in VASP (10 atoms): 653 s on 32 vCPUs (AMD EPYC).", "r²SCAN relaxations along the path, in VASP, 3 runs (10 atoms): 1,372 to 1,885 s each on 32 vCPUs (AMD EPYC).", "HSE06 single point at the peak, in VASP (10 atoms): 604 s on 32 vCPUs (AMD EPYC).", "r²SCAN single point at the peak, in VASP (10 atoms): 45 s on 32 vCPUs (AMD EPYC).", "r²SCAN phonons and stiffness of the unstrained crystal, in VASP (20 atoms): 1,820 s on 32 vCPUs (AMD EPYC).", "r²SCAN phonons and stiffness of the strained crystal, in VASP (20 atoms): 4,545 s on 32 vCPUs (AMD EPYC).", "PBEsol relaxation of the crystal, in VASP (10 atoms): 86 s on 32 vCPUs (AMD EPYC).", "PBEsol relaxations along the path, in VASP, 2 runs (10 atoms): 285 to 1,331 s each on 32 vCPUs (AMD EPYC).", "RPBE relaxation of the crystal, in VASP (10 atoms): 157 s on 32 vCPUs (Intel Xeon).", "RPBE relaxations along the path, in VASP, 2 runs (10 atoms): 1,031 to 1,213 s each on 32 vCPUs (AMD EPYC)."]}